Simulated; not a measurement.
{"formula": "RbNa2Au3P2", "space_group": "R-3m", "property": "effective masses", "method": {"name": "r²SCAN without spin–orbit coupling or phonons, as the bare bands' conductivity masses, averaged over each edge's carriers at 300 K", "program": "The DFT code and BoltzTraP2 26.3.1", "known_error": "In our tests against HSE06 with spin–orbit coupling, r²SCAN's mean masses were 8% off for the electrons of 12 semiconductors and 13% off for the holes of nine, which were mostly too light."}, "notes": ["A carrier's mass is the harmonic mean over directions.", "The distance to the next band is the least at one k-point, among the states within 0.1 eV of the edge.", "Spin–orbit coupling on its heavy atoms can change the masses markedly.", "Spin–orbit coupling splits a degenerate valence top, and can make the holes' density-of-states mass lighter.", "Coordinates of k are in the reciprocal axes of the conventional cell.", "The remaining notes are on the crystal's structure and ground state.", "With spin–orbit coupling a gap in r²SCAN is usually too narrow, so it needn't be nearer the real one than the gap without."], "structure": {"cell": {"a": 5.898, "c": 19.034}, "sites": [["Rb", "3a", 0, 0, 0], ["Na", "6c", 0, 0, 0.4125], ["Au", "9d", 0.5, 0, 0.5], ["P", "6c", 0, 0, 0.2567]], "relaxed_in": "r²SCAN", "starting_structure": "a guess, made by putting other elements into another crystal's structure, and relaxing or resizing it with learned potentials"}, "values": {"electron_mass_mₑ": 0.25, "electron_masses_by_direction_mₑ": {"in the ab plane": 0.2, "along c": 0.56}, "electron_density_of_states_mass_mₑ": 0.84, "effective_density_of_conduction_states_at_300_K_per_cm3": 1.9e+19, "conduction_bottom_at": "zone-boundary point k = (0, 0.5, 1)", "distance_to_the_next_conduction_band_eV": 1.34, "hole_mass_mₑ": 0.34, "hole_masses_by_direction_mₑ": {"in the ab plane": 0.25, "along c": 1.7}, "hole_density_of_states_mass_mₑ": 0.74, "effective_density_of_valence_states_at_300_K_per_cm3": 1.6e+19, "valence_top_at": "zone-boundary point k = (0, 0, 1.5)", "distance_to_the_next_valence_band_eV": 0.0}, "ground_state": {"method": "r²SCAN", "program": "dft", "energy_above_hull_meV_per_atom": 13, "magnetic_order": "none"}, "notes_on_the_results": {"notes": ["Two bands meet at the valence top, to within 5 meV.", "The remaining notes are on the crystal's structure and ground state.", "At its size, the gap in r²SCAN is typically 20 to 40% too narrow, by our tests, and can be under half the real one."]}, "run_times": {"this_property": ["r²SCAN single point with band energies (8 atoms, 128 k-points, bands at 40 k-points): 12 s on 4 vCPUs (Intel Xeon).", "r²SCAN single point with band energies, 5 runs (8 atoms, 128 k-points): from 5 s (bands at 252 k-points) to 16 s (bands at 320 k-points) on 16 vCPUs, summing to 44 s.", "BoltzTraP2, band interpolation and Boltzmann transport (8 atoms, 3 bands, 684 irreducible k-points): 20 s on 4 vCPUs (AMD EPYC).", "Together these used 14 vCPU-minutes."]}}